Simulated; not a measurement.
{"property": "ideal tensile strength", "host": "Cu", "host_structure": "fcc", "load": "tension along [1 1 0]", "guest": "Sb on 1 of 16 Cu sites", "cell": "Cu15Sb", "series": ["The ideal strength of fcc Cu in tension along [1 1 0], with a guest on 1 of 16 Cu sites", "The ideal strength of fcc Cu in tension along [1 1 0], by its share of Sb on Cu sites"], "definition": "The crystal is stretched along [1 1 0], which is z, with its atoms and the other five stresses relaxed. The x axis is along [0 0 1]. The guests form an ordered, neutral superlattice, whether or not so much would dissolve. Its planes of guests can set the peak, so a random solution's strength may be quite different. The ideal strength is the first peak of the true stress against the engineering strain, along a path that keeps the cell's periodicity and the symmetry that the load leaves. It is an upper bound for a crystal with no defects, and real ones usually fail far below it.", "method": "r²SCAN, PBEsol and RPBE each relaxed the crystal and followed its own path, in VASP 6.6.1 (a patched build), in a cell of 16 atoms with 729 k-points and Methfessel–Paxton smearing of 0.5 eV. All values are from plane waves to 600 eV and the PAW datasets Cu_GW and Sb_d_GW. Stresses were corrected for the basis's Pulay stress. An optimiser of ours relaxed whatever the load's symmetry leaves free, until what was left should change the stress by about 1% or 0.02 GPa, though a point, even the peak, can be some 6% high where the crystal is about to give way. The highest point was then nudged, within that symmetry, and relaxed again more tightly. A fall of under 2% or 0.12 GPa isn't counted as a peak. The peak is the highest calculated point, so its strain can be off by half a step, and its stress can be about 2% low. The runs had no spin. With no load, the cell was also relaxed from a shake, which found nothing over 0.015 eV lower. The pure host's path, on its own usual k-mesh, was tested near its highest stress, and further back if it was unstable there. The test took the phonons by finite displacements (Phonopy), at the 32 wavevectors of a supercell of 32 atoms with 288 k-points, and long waves in every direction from the elastic constants under that stress. It misses instabilities at other wavevectors, and any that has healed by that strain. Wavevectors are in the conventional cell's reciprocal vectors. There is no spin–orbit coupling, zero-point motion or temperature.", "known_errors": "Values of this sort haven't been checked against measurements. In a sample of cases, a finer k-mesh with less smearing moved most peaks by under 1%, but several metals' by up to 7%. Where a curve pauses, the mesh can also decide whether that pause counts as the first peak, and so change the value severalfold. Single points in a second code, our DFT code, on the same structures gave most peak stresses within 2%, and all over 1 GPa within 6%. A metal's first slope is less certain than its peak. In tests of a metal with a guest, the finer mesh moved changes from the pure host of under 20% by up to 2 percentage points, so a smaller change means little.", "peak_stress_GPa": {"r2SCAN": 4.02, "PBEsol": 4.18, "RPBE": 3.44}, "agreement": "The methods span 0.74 GPa, or 19% of their mean size.", "strain_at_the_peak_percent": {"r2SCAN": 7.5, "PBEsol": 7.5, "RPBE": 7.5}, "how_the_path_ends": {"r2SCAN, PBEsol and RPBE": "The stress passes through a smooth peak."}, "earlier_instability": "Whether a distortion that the path forbids sets in earlier wasn't tested. In r²SCAN, in the pure host, no tested phonon or long wave is clearly unstable at a strain of 6.2%, where the stress is 98% of its highest.", "pure_host_peak_stress_on_the_same_k_points_GPa": {"r2SCAN": 5.43, "PBEsol": 5.67, "RPBE": 4.43}, "change_from_the_pure_host_percent": {"r2SCAN": -26.1, "PBEsol": -26.3, "RPBE": -22.4}, "agreement_on_the_change": "The methods agree on the sign. They span 3.9 percentage points, or 16% of their mean size.", "unstrained_crystal": {"space_group": "Im-3m (229)", "conventional_cell_to_which_the_indices_refer_as_a_mean_over_the_supercell": {"r2SCAN": {"a_ang": 3.647}, "PBEsol": {"a_ang": 3.633}, "RPBE": {"a_ang": 3.745}}, "volume_that_the_guest_adds_good_to_about_1_r2SCAN_ang3": 11.5, "structure_r2SCAN": {"cell_ang": [[3.647, 0.0, 5.157], [3.647, -5.157, 0.0], [3.647, 5.157, 0.0]], "atoms_ang": ["Cu 1.874 1.325 1.325", "Cu 3.647 2.579 2.579", "Cu 5.420 3.832 3.832", "Cu 1.874 -1.325 1.325", "Cu 3.647 0.000 2.507", "Cu 5.520 1.325 3.832", "Cu 3.647 2.507 0.000", "Cu 3.647 -2.579 2.579", "Cu 5.520 -1.325 3.832", "Cu 3.647 0.000 0.000", "Cu 5.420 1.325 1.325", "Cu 5.420 -3.832 3.832", "Cu 3.647 -2.507 0.000", "Cu 5.420 -1.325 1.325", "Cu 7.293 0.000 2.650", "Sb 0.000 0.000 0.000"]}}, "path_r2SCAN": {"columns": ["strain_percent", "stress_GPa", "energy_meV_per_atom", "volume_change_percent", "strain_along_x_percent", "strain_along_y_percent", "the_Cu–Cu_bond_that_stretches_most_ang"], "rows": ["0.0 | 0.05 | 0.0 | 0.0 | 0.0 | 0.0 | 2.507", "1.0 | 1.14 | 0.5 | 0.3 | -0.9 | 0.2 | 2.539", "2.5 | 2.46 | 2.5 | 0.6 | -2.3 | 0.5 | 2.587", "5.0 | 3.65 | 8.3 | 1.0 | -4.8 | 1.0 | 2.673", "6.2 | 3.95 | 11.8 | 1.2 | -6.1 | 1.4 | 2.718", "7.5 | 4.02 | 15.3 | 1.2 | -7.4 | 1.7 | 2.765", "8.1 | 3.98 | 17.1 | 1.2 | -8.2 | 2.0 | 2.787", "8.8 | 3.86 | 18.9 | 1.2 | -9.0 | 2.3 | 2.808", "10.0 | 3.28 | 22.0 | 1.1 | -10.9 | 3.1 | 2.854"]}, "path_PBEsol_strain_percent_and_stress_GPa": "0.0 -0.02; 1.0 1.19; 2.5 2.59; 5.0 3.87; 6.2 4.15; 7.5 4.18; 8.8 4.04; 10.0 3.56", "path_RPBE_strain_percent_and_stress_GPa": "0.0 -0.04; 1.0 0.97; 2.5 2.04; 5.0 3.13; 5.6 3.26; 6.2 3.36; 7.5 3.44; 8.8 3.37; 10.0 2.98", "at_the_highest_stress_r2SCAN": {"space_group": "Fmmm (69)", "stresses_xx_yy_zz_yz_xz_xy_GPa_tension_positive": [0.0, -0.01, 4.02, 0.0, 0.0, 0.0], "bonds_in_the_cell_with_their_lengths_unstrained_and_here_ang": ["2 Cu–Cu: 2.51 to 2.76", "4 Cu–Cu: 2.65 to 2.89", "4 Cu–Cu: 2.58 to 2.77", "4 Cu–Cu: 2.51 to 2.66", "2 Cu–Sb: 2.65 to 2.78", "2 Cu–Cu: 2.51 to 2.59", "4 Cu–Cu: 2.51 to 2.56", "7 more sets", "8 Cu–Cu: 2.51 to 2.48", "8 Cu–Cu: 2.65 to 2.59", "8 Cu–Cu: 2.51 to 2.45"], "structure": {"cell_ang": [[3.375, 0.0, 5.544], [3.375, -5.247, 0.0], [3.375, 5.247, 0.0]], "atoms_ang": ["Cu 1.760 1.345 1.444", "Cu 3.375 2.623 2.772", "Cu 4.991 3.901 4.100", "Cu 1.760 -1.345 1.444", "Cu 3.375 0.000 2.765", "Cu 5.136 1.345 4.100", "Cu 3.375 2.587 0.000", "Cu 3.375 -2.623 2.772", "Cu 5.136 -1.345 4.100", "Cu 3.375 0.000 0.000", "Cu 4.991 1.345 1.444", "Cu 4.991 -3.901 4.100", "Cu 3.375 -2.587 0.000", "Cu 4.991 -1.345 1.444", "Cu 6.751 0.000 2.779", "Sb 0.000 0.000 0.000"]}}, "run_times": ["r²SCAN relaxation of the crystal, in VASP, 2 runs (1 atoms): 19 to 227 s each on 16 vCPUs (AMD EPYC).", "r²SCAN relaxations of the crystal with its guest, in VASP (16 atoms): 2,174 s on 32 vCPUs (Intel Xeon).", "r²SCAN relaxations along the path, in VASP, 5 runs (16 atoms): 1,285 to 3,385 s each on 32 vCPUs (AMD EPYC, Intel Xeon).", "r²SCAN relaxations along the path, in VASP, 3 runs (1 atoms): 494 to 1,448 s each on 16 vCPUs (AMD EPYC).", "r²SCAN phonons and stiffness of the unstrained crystal, in VASP (32 atoms): 7,975 s on 32 vCPUs (AMD EPYC).", "r²SCAN phonons and stiffness of the strained crystal, in VASP (32 atoms): 3,327 s on 32 vCPUs (AMD EPYC).", "PBEsol relaxation of the crystal, in VASP (16 atoms): 280 s on 32 vCPUs (AMD EPYC).", "PBEsol relaxations along the path, in VASP, 3 runs (16 atoms): 1,112 to 2,014 s each on 32 vCPUs (AMD EPYC, Intel Xeon).", "PBEsol relaxation of the crystal, in VASP (1 atoms): 31 s on 16 vCPUs (AMD EPYC).", "PBEsol relaxations along the path, in VASP (1 atoms): 369 s on 16 vCPUs (AMD EPYC).", "RPBE relaxation of the crystal, in VASP (16 atoms): 396 s on 32 vCPUs (Intel Xeon).", "RPBE relaxations along the path, in VASP, 5 runs (16 atoms): 1,314 to 2,755 s each on 32 vCPUs (AMD EPYC, Intel Xeon).", "RPBE relaxation of the crystal, in VASP (1 atoms): 19 s on 16 vCPUs (AMD EPYC).", "RPBE relaxations along the path, in VASP (1 atoms): 271 s on 16 vCPUs (AMD EPYC)."]}